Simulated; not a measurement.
{"series": "Thermal ALD on Ru(10-11) from Ru(acac)3", "what_changes": "the co-reactant", "about": "These values are gathered from the members' own records, and the series may have further members that aren't given here. A pair of members is compared in the methods that have both. The methods disagree on it if two put it in opposite orders, each by more than any stated margin, and it's otherwise too close to tell if one is within that margin. Signs are counted likewise. A percentage is null where the mean size is within the margin. Agreement between methods doesn't show that they're right.", "quantities": [{"quantity": "the lowest temperature at which the film grows, limited or not, in K", "methods_and_checks": ["Our own mean-field simulations of thermal ALD on one face of the film, every 25 °C from 50 to 650 °C, with rate constants from plane-wave DFT: rev-vdW-DF2's structures and vibrations, and each functional's single points. Doses are 10 Pa of the precursor for 2 s and 100 Pa of each co-reactant for 10 s. optB88-vdW is close kin to rev-vdW-DF2, and RPBE has no dispersion, which can give a molecule a false barrier to landing. The model has only the film's own surface and buries free carbon only where a quantity says so, so it can miss the decomposition that ends a real window. It assumes that by-products never return, so that an uphill cycle can run, that a dose of Si or B limits itself, and that just one layer of a compound film can react in a cycle, and mixes freely. It also assumes that H and a co-reactant's own species don't crowd the precursor's, though in DFT's layers they do. Many windows rest on that, so a note gives rev-vdW-DF2's value with shared crowding where it differs. Each cycle has its own list of steps, whose choice can change a carbon-bearing precursor's growth hundreds of times, and decide whether there is any. A full layer can jam, since a step's products need their whole size in it, which can give a false lack of growth. Growth can be very sensitive to those sizes: making one residue 7% smaller cut one cycle's a hundredfold, and giving fragments that differ only in H their own sizes, in place of one, moved some onsets by over 200 K, in several functionals alike. Growth counts as the film's where it's near its composition, the precursor doesn't go on depositing with its residues, and no one foreign solid stays favoured, with over one atom a nm² of its foreign elements on the face, through all the doses (in unlimited growth, the precursor's) of the last cycle, or of most of the last ones where they swing. One usually is after some dose, so a real film may be impure. Growth doesn't count as self-limited where a longer dose of the precursor, or of a co-reactant with Al or Zn, was found to raise the deposit steeply, to several layers. All four functionals put every checked deposition from a halide, a carbonyl or RuO4 too far uphill, by about half of its enthalpy's mean size, so a lack of growth, or etching, may be false even where they agree. This model missed our pass mark against published processes (70% of each outcome right, and temperatures within 50 K, better than guessing their median and 75% in order). So did an earlier version, whose cases guided its changes. It ran at its own doses, on flat faces, and is fitted to no case, but wasn't built blind to any. Growth counted, self-limited or not, at any temperature that the paper tried, unless one foreign solid stayed favoured. The figures are rev-vdW-DF2's. Its new cases are too few for a pass. Of 6 processes that grew the metal, it grew it in 3, but all of those are just old cases with one more dose. In 6 that grew an oxide or a nitride, it grew no metal, but nothing else either. For 7 precursors, its temperatures of decomposition were a mean 219 K from the published ones (42% of the absolute temperature; +162 K with its sign), or 120 K (23%; +40 K) if their carbon can become graphite, against 85 K for guessing their median. Many of the published ones are only upper bounds, and one is disputed. On the old cases, which are no test of the changes, it grew the metal in 19 of the 24 that did (RPBE in 4, and rev-vdW-DF2 in 2 if every adsorbate crowds every other), and wrongly in 3 of the 11 that didn't. It was off by 78 K (16%; +58 K) in 18 lowest reported temperatures of growth, against 47 K for guessing, and by 267 K (50%; +255 K) in 8 of decomposition, or 126 K (24%; +37 K) with graphite, against 86 K. Temperatures outside 50 to 650 °C count as those ends, and without graphite 9 of the 15 precursors didn't decompose below 650 °C. Most of the processes that grew the metal burn the ligands of Ru, Rh or Ir, and none confirms the model's growth from a chloride, or of a silicide or an aluminide. The model also missed our pass mark on published processes for Co, Cu, Ni, Pt, W and four nitrides, with no silicide or aluminide among them. They were listed beforehand, but the model was then changed after runs on closely related cycles, and a few weren't calculated. In rev-vdW-DF2 it grew the metal in 13 of 15 that did (7 if every adsorbate crowds every other, and 4 in RPBE), though two of those were only a Cu precursor's own decomposition. The count stayed at 13 until more of nitrogen's steps were added, which made it 14, but that came after these results had been seen, so the gain is no test. It grew the metal in just 2 of 12 more that had been set aside as poorer tests. It grew a conducting nitride in 2 of 10 that did, and only from 450 °C. Of 28 that gave an oxide, another nitride or nothing, it wrongly grew the conductor in 11 (4 with that crowding), and nothing in 14. With O₂ or O₃ as the only co-reactant, all 12 processes of Co, Cu, Ni and W really gave oxides, but it gave the metal in 7. It was off by a mean 122 K (23% of the absolute temperature; +89 K with its sign) in 11 lowest reported temperatures of growth, most of all on the nitrides, against 79 K for guessing their median. In 11 temperatures of decomposition, many only bounds and none on Cu or Ni, it was off by 264 K (51%; +264 K), or 135 K (26%; +84 K) with graphite, against 66 K. Those figures count as 650 °C the 2 that didn't grow below that, and the 7 that didn't decompose (1 with graphite)."], "members": [{"member": "Al(CH3)3", "note": "None up to 923 K in rev-vdW-DF2, r²SCAN+rVV10, optB88-vdW and RPBE. As the precursor lands, a ligand already lets go of much of its hold on the metal, so its binding includes that, and its first barriers aren't those of the whole molecule. Whether a search finds such a form is partly chance, and can make similar precursors' binding differ by over 2 eV. The precursor's carbon has no sink in the model's main runs, so any that stays shuts the face, and limits the growth by assumption. A lack of deposition by the precursor alone, or a window's upper end, is therefore no sign that it's stable. In the other limit, if its carbon can also become graphite with no barrier, which may be too easy, the precursor alone first goes on depositing at 175 °C in rev-vdW-DF2. Only bare C atoms and chains become graphite, so any other fragments can jam the face, and delay that by over 100 K."}, {"member": "B2H6", "note": "None up to 923 K in rev-vdW-DF2, r²SCAN+rVV10, optB88-vdW and RPBE. As the precursor lands, a ligand already lets go of much of its hold on the metal, so its binding includes that, and its first barriers aren't those of the whole molecule. Whether a search finds such a form is partly chance, and can make similar precursors' binding differ by over 2 eV. The precursor's carbon has no sink in the model's main runs, so any that stays shuts the face, and limits the growth by assumption. A lack of deposition by the precursor alone, or a window's upper end, is therefore no sign that it's stable. In the other limit, if its carbon can also become graphite with no barrier, which may be too easy, the precursor alone first goes on depositing at 175 °C in rev-vdW-DF2. Only bare C atoms and chains become graphite, so any other fragments can jam the face, and delay that by over 100 K."}, {"member": "CH3OH", "note": "None up to 923 K in rev-vdW-DF2, r²SCAN+rVV10, optB88-vdW and RPBE. As the precursor lands, a ligand already lets go of much of its hold on the metal, so its binding includes that, and its first barriers aren't those of the whole molecule. Whether a search finds such a form is partly chance, and can make similar precursors' binding differ by over 2 eV. The precursor's carbon has no sink in the model's main runs, so any that stays shuts the face, and limits the growth by assumption. A lack of deposition by the precursor alone, or a window's upper end, is therefore no sign that it's stable. In the other limit, if its carbon can also become graphite with no barrier, which may be too easy, the precursor alone first goes on depositing at 175 °C in rev-vdW-DF2. Only bare C atoms and chains become graphite, so any other fragments can jam the face, and delay that by over 100 K."}, {"member": "H2", "note": "None up to 923 K in rev-vdW-DF2, r²SCAN+rVV10, optB88-vdW and RPBE. The cycles already deposit from 573 K in rev-vdW-DF2 (solid C), 573 K in r²SCAN+rVV10 (solid C) and 598 K in optB88-vdW (solid C), and only the favouring of that solid keeps this from counting. How much of it would form wasn't calculated. As the precursor lands, a ligand already lets go of much of its hold on the metal, so its binding includes that, and its first barriers aren't those of the whole molecule. Whether a search finds such a form is partly chance, and can make similar precursors' binding differ by over 2 eV. The precursor's carbon has no sink in the model's main runs, so any that stays shuts the face, and limits the growth by assumption. A lack of deposition by the precursor alone, or a window's upper end, is therefore no sign that it's stable. In the other limit, if its carbon can also become graphite with no barrier, which may be too easy, the precursor alone first goes on depositing at 175 °C in rev-vdW-DF2. Only bare C atoms and chains become graphite, so any other fragments can jam the face, and delay that by over 100 K."}, {"member": "H2O", "note": "None up to 923 K in RPBE. With shared crowding, none. The cycles already deposit from 498 K in rev-vdW-DF2 (solid C), 498 K in r²SCAN+rVV10 (solid C) and 423 K in optB88-vdW (solid C), and only the favouring of that solid keeps this from counting. How much of it would form wasn't calculated. At 350 °C rev-vdW-DF2 favours solid C after Ru(acac)3, by 0.57 eV an atom; and RuO2 after H2O, by 0.14 eV an atom. The model keeps such atoms on top, for another dose to remove, so a real film may be less pure, or that solid. As the precursor lands, a ligand already lets go of much of its hold on the metal, so its binding includes that, and its first barriers aren't those of the whole molecule. Whether a search finds such a form is partly chance, and can make similar precursors' binding differ by over 2 eV. The precursor's carbon has no sink in the model's main runs, so any that stays shuts the face, and limits the growth by assumption. A lack of deposition by the precursor alone, or a window's upper end, is therefore no sign that it's stable. In the other limit, if its carbon can also become graphite with no barrier, which may be too easy, the precursor alone first goes on depositing at 175 °C in rev-vdW-DF2. Only bare C atoms and chains become graphite, so any other fragments can jam the face, and delay that by over 100 K.", "rev-vdW-DF2": 548.0, "r²SCAN+rVV10": 548.0, "optB88-vdW": 523.0}, {"member": "HCOOH", "note": "With shared crowding, none. The cycles already deposit from 548 K in rev-vdW-DF2 (solid C), 573 K in r²SCAN+rVV10 (solid C) and 548 K in optB88-vdW (solid C), and only the favouring of that solid keeps this from counting. How much of it would form wasn't calculated. At 375 °C rev-vdW-DF2 favours solid C after Ru(acac)3, by 0.58 eV an atom. The model keeps such atoms on top, for another dose to remove, so a real film may be less pure, or that solid. As the precursor lands, a ligand already lets go of much of its hold on the metal, so its binding includes that, and its first barriers aren't those of the whole molecule. Whether a search finds such a form is partly chance, and can make similar precursors' binding differ by over 2 eV. The precursor's carbon has no sink in the model's main runs, so any that stays shuts the face, and limits the growth by assumption. A lack of deposition by the precursor alone, or a window's upper end, is therefore no sign that it's stable. In the other limit, if its carbon can also become graphite with no barrier, which may be too easy, the precursor alone first goes on depositing at 175 °C in rev-vdW-DF2. Only bare C atoms and chains become graphite, so any other fragments can jam the face, and delay that by over 100 K.", "rev-vdW-DF2": 598.0, "r²SCAN+rVV10": 648.0, "optB88-vdW": 598.0, "RPBE": 698.0}, {"member": "N2H4", "note": "None up to 923 K in RPBE. With shared crowding, 698 K. The cycles already deposit from 548 K in rev-vdW-DF2 (solid C), 573 K in r²SCAN+rVV10 (solid C) and 573 K in optB88-vdW (solid C), and only the favouring of that solid keeps this from counting. How much of it would form wasn't calculated. At 375 °C rev-vdW-DF2 favours solid C after Ru(acac)3, by 0.62 eV an atom. The model keeps such atoms on top, for another dose to remove, so a real film may be less pure, or that solid. As the precursor lands, a ligand already lets go of much of its hold on the metal, so its binding includes that, and its first barriers aren't those of the whole molecule. Whether a search finds such a form is partly chance, and can make similar precursors' binding differ by over 2 eV. The precursor's carbon has no sink in the model's main runs, so any that stays shuts the face, and limits the growth by assumption. A lack of deposition by the precursor alone, or a window's upper end, is therefore no sign that it's stable. In the other limit, if its carbon can also become graphite with no barrier, which may be too easy, the precursor alone first goes on depositing at 175 °C in rev-vdW-DF2. Only bare C atoms and chains become graphite, so any other fragments can jam the face, and delay that by over 100 K.", "rev-vdW-DF2": 598.0, "r²SCAN+rVV10": 623.0, "optB88-vdW": 598.0}, {"member": "NH3", "note": "None up to 923 K in RPBE. With shared crowding, 723 K. The cycles already deposit from 573 K in rev-vdW-DF2 (solid C), 598 K in r²SCAN+rVV10 (solid C) and 623 K in optB88-vdW (solid C), and only the favouring of that solid keeps this from counting. How much of it would form wasn't calculated. At 375 °C rev-vdW-DF2 favours solid C after Ru(acac)3, by 0.62 eV an atom. The model keeps such atoms on top, for another dose to remove, so a real film may be less pure, or that solid. As the precursor lands, a ligand already lets go of much of its hold on the metal, so its binding includes that, and its first barriers aren't those of the whole molecule. Whether a search finds such a form is partly chance, and can make similar precursors' binding differ by over 2 eV. The precursor's carbon has no sink in the model's main runs, so any that stays shuts the face, and limits the growth by assumption. A lack of deposition by the precursor alone, or a window's upper end, is therefore no sign that it's stable. In the other limit, if its carbon can also become graphite with no barrier, which may be too easy, the precursor alone first goes on depositing at 175 °C in rev-vdW-DF2. Only bare C atoms and chains become graphite, so any other fragments can jam the face, and delay that by over 100 K.", "rev-vdW-DF2": 623.0, "r²SCAN+rVV10": 673.0, "optB88-vdW": 673.0}, {"member": "O2", "note": "With shared crowding, none. The cycles already deposit from 423 K in optB88-vdW (solid RuO2), and only the favouring of that solid keeps this from counting. How much of it would form wasn't calculated. At 300 °C rev-vdW-DF2 favours solid C after Ru(acac)3, by 0.55 eV an atom; and RuO2 after O2, by 0.68 eV an atom. The model keeps such atoms on top, for another dose to remove, so a real film may be less pure, or that solid. As the precursor lands, a ligand already lets go of much of its hold on the metal, so its binding includes that, and its first barriers aren't those of the whole molecule. Whether a search finds such a form is partly chance, and can make similar precursors' binding differ by over 2 eV. The precursor's carbon has no sink in the model's main runs, so any that stays shuts the face, and limits the growth by assumption. A lack of deposition by the precursor alone, or a window's upper end, is therefore no sign that it's stable. In the other limit, if its carbon can also become graphite with no barrier, which may be too easy, the precursor alone first goes on depositing at 175 °C in rev-vdW-DF2. Only bare C atoms and chains become graphite, so any other fragments can jam the face, and delay that by over 100 K. RuO3 leaves as fast as its vapour pressure in the model allows at 625 to 650 °C in r²SCAN+rVV10. That rate is an upper bound, and the pressure can be several powers of ten off, so any etching, onset or end of growth there is unsure. Up to 400 °C the film is etched as RuO4 in only some functionals (350 to 400 °C in RPBE), so that may be their error. Near or below the simulated amounts of O*, DFT's layers rebuild the face or react, so their saturation is unsure, and a real face may go on reacting.", "rev-vdW-DF2": 448.0, "r²SCAN+rVV10": 473.0, "optB88-vdW": 448.0, "RPBE": 448.0}, {"member": "O2 and then H2", "note": "With shared crowding, 648 K. At 275 °C rev-vdW-DF2 favours solid C after Ru(acac)3, by 0.56 eV an atom; and RuO2 after O2, by 0.70 eV an atom. The model keeps such atoms on top, for another dose to remove, so a real film may be less pure, or that solid. As the precursor lands, a ligand already lets go of much of its hold on the metal, so its binding includes that, and its first barriers aren't those of the whole molecule. Whether a search finds such a form is partly chance, and can make similar precursors' binding differ by over 2 eV. The precursor's carbon has no sink in the model's main runs, so any that stays shuts the face, and limits the growth by assumption. A lack of deposition by the precursor alone, or a window's upper end, is therefore no sign that it's stable. In the other limit, if its carbon can also become graphite with no barrier, which may be too easy, the precursor alone first goes on depositing at 175 °C in rev-vdW-DF2. Only bare C atoms and chains become graphite, so any other fragments can jam the face, and delay that by over 100 K. RuO3 leaves as fast as its vapour pressure in the model allows at 625 to 650 °C in r²SCAN+rVV10. That rate is an upper bound, and the pressure can be several powers of ten off, so any etching, onset or end of growth there is unsure. Up to 400 °C the film is etched as RuO4 in only some functionals (350 to 400 °C in RPBE), so that may be their error. Near or below the simulated amounts of O*, DFT's layers rebuild the face or react, so their saturation is unsure, and a real face may go on reacting.", "rev-vdW-DF2": 423.0, "r²SCAN+rVV10": 448.0, "optB88-vdW": 423.0, "RPBE": 423.0}, {"member": "O3", "note": "With shared crowding, none. The cycles already deposit from 423 K in optB88-vdW (solid RuO2), and only the favouring of that solid keeps this from counting. How much of it would form wasn't calculated. At 300 °C rev-vdW-DF2 favours solid C after Ru(acac)3, by 0.55 eV an atom; and RuO2 after O3, by 0.71 eV an atom. The model keeps such atoms on top, for another dose to remove, so a real film may be less pure, or that solid. As the precursor lands, a ligand already lets go of much of its hold on the metal, so its binding includes that, and its first barriers aren't those of the whole molecule. Whether a search finds such a form is partly chance, and can make similar precursors' binding differ by over 2 eV. The precursor's carbon has no sink in the model's main runs, so any that stays shuts the face, and limits the growth by assumption. A lack of deposition by the precursor alone, or a window's upper end, is therefore no sign that it's stable. In the other limit, if its carbon can also become graphite with no barrier, which may be too easy, the precursor alone first goes on depositing at 175 °C in rev-vdW-DF2. Only bare C atoms and chains become graphite, so any other fragments can jam the face, and delay that by over 100 K. RuO3 leaves as fast as its vapour pressure in the model allows at 650 °C in r²SCAN+rVV10. That rate is an upper bound, and the pressure can be several powers of ten off, so any etching, onset or end of growth there is unsure. Up to 400 °C the film is etched as RuO4 in only some functionals (350 to 400 °C in RPBE), so that may be their error. Near or below the simulated amounts of O*, DFT's layers rebuild the face or react, so their saturation is unsure, and a real face may go on reacting.", "rev-vdW-DF2": 448.0, "r²SCAN+rVV10": 473.0, "optB88-vdW": 448.0, "RPBE": 448.0}, {"member": "O3 and then H2", "note": "With shared crowding, 648 K. At 275 °C rev-vdW-DF2 favours solid C after Ru(acac)3, by 0.56 eV an atom; and RuO2 after O3, by 0.73 eV an atom. The model keeps such atoms on top, for another dose to remove, so a real film may be less pure, or that solid. As the precursor lands, a ligand already lets go of much of its hold on the metal, so its binding includes that, and its first barriers aren't those of the whole molecule. Whether a search finds such a form is partly chance, and can make similar precursors' binding differ by over 2 eV. The precursor's carbon has no sink in the model's main runs, so any that stays shuts the face, and limits the growth by assumption. A lack of deposition by the precursor alone, or a window's upper end, is therefore no sign that it's stable. In the other limit, if its carbon can also become graphite with no barrier, which may be too easy, the precursor alone first goes on depositing at 175 °C in rev-vdW-DF2. Only bare C atoms and chains become graphite, so any other fragments can jam the face, and delay that by over 100 K. RuO3 leaves as fast as its vapour pressure in the model allows at 650 °C in r²SCAN+rVV10. That rate is an upper bound, and the pressure can be several powers of ten off, so any etching, onset or end of growth there is unsure. Up to 400 °C the film is etched as RuO4 in only some functionals (350 to 400 °C in RPBE), so that may be their error. Near or below the simulated amounts of O*, DFT's layers rebuild the face or react, so their saturation is unsure, and a real face may go on reacting.", "rev-vdW-DF2": 423.0, "r²SCAN+rVV10": 448.0, "optB88-vdW": 423.0, "RPBE": 398.0}, {"member": "Si2H6", "note": "None up to 923 K in rev-vdW-DF2, r²SCAN+rVV10, optB88-vdW and RPBE. As the precursor lands, a ligand already lets go of much of its hold on the metal, so its binding includes that, and its first barriers aren't those of the whole molecule. Whether a search finds such a form is partly chance, and can make similar precursors' binding differ by over 2 eV. The precursor's carbon has no sink in the model's main runs, so any that stays shuts the face, and limits the growth by assumption. A lack of deposition by the precursor alone, or a window's upper end, is therefore no sign that it's stable. In the other limit, if its carbon can also become graphite with no barrier, which may be too easy, the precursor alone first goes on depositing at 175 °C in rev-vdW-DF2. Only bare C atoms and chains become graphite, so any other fragments can jam the face, and delay that by over 100 K."}, {"member": "SiH4", "note": "None up to 923 K in rev-vdW-DF2, r²SCAN+rVV10, optB88-vdW and RPBE. As the precursor lands, a ligand already lets go of much of its hold on the metal, so its binding includes that, and its first barriers aren't those of the whole molecule. Whether a search finds such a form is partly chance, and can make similar precursors' binding differ by over 2 eV. The precursor's carbon has no sink in the model's main runs, so any that stays shuts the face, and limits the growth by assumption. A lack of deposition by the precursor alone, or a window's upper end, is therefore no sign that it's stable. In the other limit, if its carbon can also become graphite with no barrier, which may be too easy, the precursor alone first goes on depositing at 175 °C in rev-vdW-DF2. Only bare C atoms and chains become graphite, so any other fragments can jam the face, and delay that by over 100 K."}], "agreement": {"margin": 25.0, "all methods but RPBE": {"on_each_member's_sign": {"agree": 8, "disagree": 0}, "on_each_pair's_order": {"agree": 19, "disagree": 0, "too_close_to_tell": 9}}, "all methods": {"on_each_member's_sign": {"agree": 8, "disagree": 0}, "on_each_pair's_order": {"agree": 19, "disagree": 0, "too_close_to_tell": 9}}, "r²SCAN+rVV10 against rev-vdW-DF2": {"on_each_member's_sign": {"agree": 8, "disagree": 0}, "on_each_pair's_order": {"agree": 19, "disagree": 0, "too_close_to_tell": 9}, "mean_difference": 28.1, "mean_absolute_difference_as_percent_of_the_mean_size": 5.5, "mean_absolute_difference_in_changes_between_members_as_percent_of_their_mean_size": 16.8}, "optB88-vdW against rev-vdW-DF2": {"on_each_member's_sign": {"agree": 8, "disagree": 0}, "on_each_pair's_order": {"agree": 19, "disagree": 0, "too_close_to_tell": 9}, "mean_difference": 3.12, "mean_absolute_difference_as_percent_of_the_mean_size": 1.8, "mean_absolute_difference_in_changes_between_members_as_percent_of_their_mean_size": 18.6}, "RPBE against rev-vdW-DF2": {"on_each_member's_sign": {"agree": 5, "disagree": 0}, "on_each_pair's_order": {"agree": 4, "disagree": 0, "too_close_to_tell": 6}, "mean_difference": 15.0, "mean_absolute_difference_as_percent_of_the_mean_size": 5.3, "mean_absolute_difference_in_changes_between_members_as_percent_of_their_mean_size": 66.7}}}, {"quantity": "the width of the film's window of self-limited growth up to 400 °C, in K (25 for each temperature in it)", "methods_and_checks": ["Our own mean-field simulations of thermal ALD on one face of the film, every 25 °C from 50 to 650 °C, with rate constants from plane-wave DFT: rev-vdW-DF2's structures and vibrations, and each functional's single points. Doses are 10 Pa of the precursor for 2 s and 100 Pa of each co-reactant for 10 s. optB88-vdW is close kin to rev-vdW-DF2, and RPBE has no dispersion, which can give a molecule a false barrier to landing. The model has only the film's own surface and buries free carbon only where a quantity says so, so it can miss the decomposition that ends a real window. It assumes that by-products never return, so that an uphill cycle can run, that a dose of Si or B limits itself, and that just one layer of a compound film can react in a cycle, and mixes freely. It also assumes that H and a co-reactant's own species don't crowd the precursor's, though in DFT's layers they do. Many windows rest on that, so a note gives rev-vdW-DF2's value with shared crowding where it differs. Each cycle has its own list of steps, whose choice can change a carbon-bearing precursor's growth hundreds of times, and decide whether there is any. A full layer can jam, since a step's products need their whole size in it, which can give a false lack of growth. Growth can be very sensitive to those sizes: making one residue 7% smaller cut one cycle's a hundredfold, and giving fragments that differ only in H their own sizes, in place of one, moved some onsets by over 200 K, in several functionals alike. Growth counts as the film's where it's near its composition, the precursor doesn't go on depositing with its residues, and no one foreign solid stays favoured, with over one atom a nm² of its foreign elements on the face, through all the doses (in unlimited growth, the precursor's) of the last cycle, or of most of the last ones where they swing. One usually is after some dose, so a real film may be impure. Growth doesn't count as self-limited where a longer dose of the precursor, or of a co-reactant with Al or Zn, was found to raise the deposit steeply, to several layers. All four functionals put every checked deposition from a halide, a carbonyl or RuO4 too far uphill, by about half of its enthalpy's mean size, so a lack of growth, or etching, may be false even where they agree. This model missed our pass mark against published processes (70% of each outcome right, and temperatures within 50 K, better than guessing their median and 75% in order). So did an earlier version, whose cases guided its changes. It ran at its own doses, on flat faces, and is fitted to no case, but wasn't built blind to any. Growth counted, self-limited or not, at any temperature that the paper tried, unless one foreign solid stayed favoured. The figures are rev-vdW-DF2's. Its new cases are too few for a pass. Of 6 processes that grew the metal, it grew it in 3, but all of those are just old cases with one more dose. In 6 that grew an oxide or a nitride, it grew no metal, but nothing else either. For 7 precursors, its temperatures of decomposition were a mean 219 K from the published ones (42% of the absolute temperature; +162 K with its sign), or 120 K (23%; +40 K) if their carbon can become graphite, against 85 K for guessing their median. Many of the published ones are only upper bounds, and one is disputed. On the old cases, which are no test of the changes, it grew the metal in 19 of the 24 that did (RPBE in 4, and rev-vdW-DF2 in 2 if every adsorbate crowds every other), and wrongly in 3 of the 11 that didn't. It was off by 78 K (16%; +58 K) in 18 lowest reported temperatures of growth, against 47 K for guessing, and by 267 K (50%; +255 K) in 8 of decomposition, or 126 K (24%; +37 K) with graphite, against 86 K. Temperatures outside 50 to 650 °C count as those ends, and without graphite 9 of the 15 precursors didn't decompose below 650 °C. Most of the processes that grew the metal burn the ligands of Ru, Rh or Ir, and none confirms the model's growth from a chloride, or of a silicide or an aluminide. The model also missed our pass mark on published processes for Co, Cu, Ni, Pt, W and four nitrides, with no silicide or aluminide among them. They were listed beforehand, but the model was then changed after runs on closely related cycles, and a few weren't calculated. In rev-vdW-DF2 it grew the metal in 13 of 15 that did (7 if every adsorbate crowds every other, and 4 in RPBE), though two of those were only a Cu precursor's own decomposition. The count stayed at 13 until more of nitrogen's steps were added, which made it 14, but that came after these results had been seen, so the gain is no test. It grew the metal in just 2 of 12 more that had been set aside as poorer tests. It grew a conducting nitride in 2 of 10 that did, and only from 450 °C. Of 28 that gave an oxide, another nitride or nothing, it wrongly grew the conductor in 11 (4 with that crowding), and nothing in 14. With O₂ or O₃ as the only co-reactant, all 12 processes of Co, Cu, Ni and W really gave oxides, but it gave the metal in 7. It was off by a mean 122 K (23% of the absolute temperature; +89 K with its sign) in 11 lowest reported temperatures of growth, most of all on the nitrides, against 79 K for guessing their median. In 11 temperatures of decomposition, many only bounds and none on Cu or Ni, it was off by 264 K (51%; +264 K), or 135 K (26%; +84 K) with graphite, against 66 K. Those figures count as 650 °C the 2 that didn't grow below that, and the 7 that didn't decompose (1 with graphite)."], "members": [{"member": "Al(CH3)3", "note": "As the precursor lands, a ligand already lets go of much of its hold on the metal, so its binding includes that, and its first barriers aren't those of the whole molecule. Whether a search finds such a form is partly chance, and can make similar precursors' binding differ by over 2 eV. The precursor's carbon has no sink in the model's main runs, so any that stays shuts the face, and limits the growth by assumption. A lack of deposition by the precursor alone, or a window's upper end, is therefore no sign that it's stable. In the other limit, if its carbon can also become graphite with no barrier, which may be too easy, the precursor alone first goes on depositing at 175 °C in rev-vdW-DF2. Only bare C atoms and chains become graphite, so any other fragments can jam the face, and delay that by over 100 K.", "rev-vdW-DF2": 0.0, "r²SCAN+rVV10": 0.0, "optB88-vdW": 0.0, "RPBE": 0.0}, {"member": "B2H6", "note": "As the precursor lands, a ligand already lets go of much of its hold on the metal, so its binding includes that, and its first barriers aren't those of the whole molecule. Whether a search finds such a form is partly chance, and can make similar precursors' binding differ by over 2 eV. The precursor's carbon has no sink in the model's main runs, so any that stays shuts the face, and limits the growth by assumption. A lack of deposition by the precursor alone, or a window's upper end, is therefore no sign that it's stable. In the other limit, if its carbon can also become graphite with no barrier, which may be too easy, the precursor alone first goes on depositing at 175 °C in rev-vdW-DF2. Only bare C atoms and chains become graphite, so any other fragments can jam the face, and delay that by over 100 K.", "rev-vdW-DF2": 0.0, "r²SCAN+rVV10": 0.0, "optB88-vdW": 0.0, "RPBE": 0.0}, {"member": "CH3OH", "note": "As the precursor lands, a ligand already lets go of much of its hold on the metal, so its binding includes that, and its first barriers aren't those of the whole molecule. Whether a search finds such a form is partly chance, and can make similar precursors' binding differ by over 2 eV. The precursor's carbon has no sink in the model's main runs, so any that stays shuts the face, and limits the growth by assumption. A lack of deposition by the precursor alone, or a window's upper end, is therefore no sign that it's stable. In the other limit, if its carbon can also become graphite with no barrier, which may be too easy, the precursor alone first goes on depositing at 175 °C in rev-vdW-DF2. Only bare C atoms and chains become graphite, so any other fragments can jam the face, and delay that by over 100 K.", "rev-vdW-DF2": 0.0, "r²SCAN+rVV10": 0.0, "optB88-vdW": 0.0, "RPBE": 0.0}, {"member": "H2", "note": "As the precursor lands, a ligand already lets go of much of its hold on the metal, so its binding includes that, and its first barriers aren't those of the whole molecule. Whether a search finds such a form is partly chance, and can make similar precursors' binding differ by over 2 eV. The precursor's carbon has no sink in the model's main runs, so any that stays shuts the face, and limits the growth by assumption. A lack of deposition by the precursor alone, or a window's upper end, is therefore no sign that it's stable. In the other limit, if its carbon can also become graphite with no barrier, which may be too easy, the precursor alone first goes on depositing at 175 °C in rev-vdW-DF2. Only bare C atoms and chains become graphite, so any other fragments can jam the face, and delay that by over 100 K.", "rev-vdW-DF2": 0.0, "r²SCAN+rVV10": 0.0, "optB88-vdW": 0.0, "RPBE": 0.0}, {"member": "H2O", "note": "With shared crowding, 0 K. The precursor's own deposition leaves 0 K of rev-vdW-DF2's window if its carbon can also become graphite with no barrier. At 350 °C rev-vdW-DF2 favours solid C after Ru(acac)3, by 0.57 eV an atom; and RuO2 after H2O, by 0.14 eV an atom. The model keeps such atoms on top, for another dose to remove, so a real film may be less pure, or that solid. As the precursor lands, a ligand already lets go of much of its hold on the metal, so its binding includes that, and its first barriers aren't those of the whole molecule. Whether a search finds such a form is partly chance, and can make similar precursors' binding differ by over 2 eV. The precursor's carbon has no sink in the model's main runs, so any that stays shuts the face, and limits the growth by assumption. A lack of deposition by the precursor alone, or a window's upper end, is therefore no sign that it's stable. In the other limit, if its carbon can also become graphite with no barrier, which may be too easy, the precursor alone first goes on depositing at 175 °C in rev-vdW-DF2. Only bare C atoms and chains become graphite, so any other fragments can jam the face, and delay that by over 100 K.", "rev-vdW-DF2": 150.0, "r²SCAN+rVV10": 150.0, "optB88-vdW": 175.0, "RPBE": 0.0}, {"member": "HCOOH", "note": "With shared crowding, 0 K. The precursor's own deposition leaves 0 K of rev-vdW-DF2's window if its carbon can also become graphite with no barrier. At 375 °C rev-vdW-DF2 favours solid C after Ru(acac)3, by 0.58 eV an atom. The model keeps such atoms on top, for another dose to remove, so a real film may be less pure, or that solid. As the precursor lands, a ligand already lets go of much of its hold on the metal, so its binding includes that, and its first barriers aren't those of the whole molecule. Whether a search finds such a form is partly chance, and can make similar precursors' binding differ by over 2 eV. The precursor's carbon has no sink in the model's main runs, so any that stays shuts the face, and limits the growth by assumption. A lack of deposition by the precursor alone, or a window's upper end, is therefore no sign that it's stable. In the other limit, if its carbon can also become graphite with no barrier, which may be too easy, the precursor alone first goes on depositing at 175 °C in rev-vdW-DF2. Only bare C atoms and chains become graphite, so any other fragments can jam the face, and delay that by over 100 K.", "rev-vdW-DF2": 100.0, "r²SCAN+rVV10": 50.0, "optB88-vdW": 100.0, "RPBE": 0.0}, {"member": "N2H4", "note": "With shared crowding, 0 K. The precursor's own deposition leaves 0 K of rev-vdW-DF2's window if its carbon can also become graphite with no barrier. At 375 °C rev-vdW-DF2 favours solid C after Ru(acac)3, by 0.62 eV an atom. The model keeps such atoms on top, for another dose to remove, so a real film may be less pure, or that solid. As the precursor lands, a ligand already lets go of much of its hold on the metal, so its binding includes that, and its first barriers aren't those of the whole molecule. Whether a search finds such a form is partly chance, and can make similar precursors' binding differ by over 2 eV. The precursor's carbon has no sink in the model's main runs, so any that stays shuts the face, and limits the growth by assumption. A lack of deposition by the precursor alone, or a window's upper end, is therefore no sign that it's stable. In the other limit, if its carbon can also become graphite with no barrier, which may be too easy, the precursor alone first goes on depositing at 175 °C in rev-vdW-DF2. Only bare C atoms and chains become graphite, so any other fragments can jam the face, and delay that by over 100 K.", "rev-vdW-DF2": 100.0, "r²SCAN+rVV10": 75.0, "optB88-vdW": 100.0, "RPBE": 0.0}, {"member": "NH3", "note": "With shared crowding, 0 K. The precursor's own deposition leaves 0 K of rev-vdW-DF2's window if its carbon can also become graphite with no barrier. At 375 °C rev-vdW-DF2 favours solid C after Ru(acac)3, by 0.62 eV an atom. The model keeps such atoms on top, for another dose to remove, so a real film may be less pure, or that solid. As the precursor lands, a ligand already lets go of much of its hold on the metal, so its binding includes that, and its first barriers aren't those of the whole molecule. Whether a search finds such a form is partly chance, and can make similar precursors' binding differ by over 2 eV. The precursor's carbon has no sink in the model's main runs, so any that stays shuts the face, and limits the growth by assumption. A lack of deposition by the precursor alone, or a window's upper end, is therefore no sign that it's stable. In the other limit, if its carbon can also become graphite with no barrier, which may be too easy, the precursor alone first goes on depositing at 175 °C in rev-vdW-DF2. Only bare C atoms and chains become graphite, so any other fragments can jam the face, and delay that by over 100 K.", "rev-vdW-DF2": 75.0, "r²SCAN+rVV10": 25.0, "optB88-vdW": 25.0, "RPBE": 0.0}, {"member": "O2", "note": "With shared crowding, 0 K. The precursor's own deposition leaves 0 K of rev-vdW-DF2's window if its carbon can also become graphite with no barrier. At 300 °C rev-vdW-DF2 favours solid C after Ru(acac)3, by 0.55 eV an atom; and RuO2 after O2, by 0.68 eV an atom. The model keeps such atoms on top, for another dose to remove, so a real film may be less pure, or that solid. As the precursor lands, a ligand already lets go of much of its hold on the metal, so its binding includes that, and its first barriers aren't those of the whole molecule. Whether a search finds such a form is partly chance, and can make similar precursors' binding differ by over 2 eV. The precursor's carbon has no sink in the model's main runs, so any that stays shuts the face, and limits the growth by assumption. A lack of deposition by the precursor alone, or a window's upper end, is therefore no sign that it's stable. In the other limit, if its carbon can also become graphite with no barrier, which may be too easy, the precursor alone first goes on depositing at 175 °C in rev-vdW-DF2. Only bare C atoms and chains become graphite, so any other fragments can jam the face, and delay that by over 100 K. RuO3 leaves as fast as its vapour pressure in the model allows at 625 to 650 °C in r²SCAN+rVV10. That rate is an upper bound, and the pressure can be several powers of ten off, so any etching, onset or end of growth there is unsure. Up to 400 °C the film is etched as RuO4 in only some functionals (350 to 400 °C in RPBE), so that may be their error. Near or below the simulated amounts of O*, DFT's layers rebuild the face or react, so their saturation is unsure, and a real face may go on reacting.", "rev-vdW-DF2": 250.0, "r²SCAN+rVV10": 225.0, "optB88-vdW": 250.0, "RPBE": 50.0}, {"member": "O2 and then H2", "note": "With shared crowding, 50 K. The precursor's own deposition leaves 25 K of rev-vdW-DF2's window if its carbon can also become graphite with no barrier. At 275 °C rev-vdW-DF2 favours solid C after Ru(acac)3, by 0.56 eV an atom; and RuO2 after O2, by 0.70 eV an atom. The model keeps such atoms on top, for another dose to remove, so a real film may be less pure, or that solid. As the precursor lands, a ligand already lets go of much of its hold on the metal, so its binding includes that, and its first barriers aren't those of the whole molecule. Whether a search finds such a form is partly chance, and can make similar precursors' binding differ by over 2 eV. The precursor's carbon has no sink in the model's main runs, so any that stays shuts the face, and limits the growth by assumption. A lack of deposition by the precursor alone, or a window's upper end, is therefore no sign that it's stable. In the other limit, if its carbon can also become graphite with no barrier, which may be too easy, the precursor alone first goes on depositing at 175 °C in rev-vdW-DF2. Only bare C atoms and chains become graphite, so any other fragments can jam the face, and delay that by over 100 K. RuO3 leaves as fast as its vapour pressure in the model allows at 625 to 650 °C in r²SCAN+rVV10. That rate is an upper bound, and the pressure can be several powers of ten off, so any etching, onset or end of growth there is unsure. Up to 400 °C the film is etched as RuO4 in only some functionals (350 to 400 °C in RPBE), so that may be their error. Near or below the simulated amounts of O*, DFT's layers rebuild the face or react, so their saturation is unsure, and a real face may go on reacting.", "rev-vdW-DF2": 275.0, "r²SCAN+rVV10": 250.0, "optB88-vdW": 275.0, "RPBE": 25.0}, {"member": "O3", "note": "With shared crowding, 0 K. The precursor's own deposition leaves 0 K of rev-vdW-DF2's window if its carbon can also become graphite with no barrier. At 300 °C rev-vdW-DF2 favours solid C after Ru(acac)3, by 0.55 eV an atom; and RuO2 after O3, by 0.71 eV an atom. The model keeps such atoms on top, for another dose to remove, so a real film may be less pure, or that solid. As the precursor lands, a ligand already lets go of much of its hold on the metal, so its binding includes that, and its first barriers aren't those of the whole molecule. Whether a search finds such a form is partly chance, and can make similar precursors' binding differ by over 2 eV. The precursor's carbon has no sink in the model's main runs, so any that stays shuts the face, and limits the growth by assumption. A lack of deposition by the precursor alone, or a window's upper end, is therefore no sign that it's stable. In the other limit, if its carbon can also become graphite with no barrier, which may be too easy, the precursor alone first goes on depositing at 175 °C in rev-vdW-DF2. Only bare C atoms and chains become graphite, so any other fragments can jam the face, and delay that by over 100 K. RuO3 leaves as fast as its vapour pressure in the model allows at 650 °C in r²SCAN+rVV10. That rate is an upper bound, and the pressure can be several powers of ten off, so any etching, onset or end of growth there is unsure. Up to 400 °C the film is etched as RuO4 in only some functionals (350 to 400 °C in RPBE), so that may be their error. Near or below the simulated amounts of O*, DFT's layers rebuild the face or react, so their saturation is unsure, and a real face may go on reacting.", "rev-vdW-DF2": 250.0, "r²SCAN+rVV10": 225.0, "optB88-vdW": 250.0, "RPBE": 50.0}, {"member": "O3 and then H2", "note": "With shared crowding, 50 K. The precursor's own deposition leaves 25 K of rev-vdW-DF2's window if its carbon can also become graphite with no barrier. At 275 °C rev-vdW-DF2 favours solid C after Ru(acac)3, by 0.56 eV an atom; and RuO2 after O3, by 0.73 eV an atom. The model keeps such atoms on top, for another dose to remove, so a real film may be less pure, or that solid. As the precursor lands, a ligand already lets go of much of its hold on the metal, so its binding includes that, and its first barriers aren't those of the whole molecule. Whether a search finds such a form is partly chance, and can make similar precursors' binding differ by over 2 eV. The precursor's carbon has no sink in the model's main runs, so any that stays shuts the face, and limits the growth by assumption. A lack of deposition by the precursor alone, or a window's upper end, is therefore no sign that it's stable. In the other limit, if its carbon can also become graphite with no barrier, which may be too easy, the precursor alone first goes on depositing at 175 °C in rev-vdW-DF2. Only bare C atoms and chains become graphite, so any other fragments can jam the face, and delay that by over 100 K. RuO3 leaves as fast as its vapour pressure in the model allows at 650 °C in r²SCAN+rVV10. That rate is an upper bound, and the pressure can be several powers of ten off, so any etching, onset or end of growth there is unsure. Up to 400 °C the film is etched as RuO4 in only some functionals (350 to 400 °C in RPBE), so that may be their error. Near or below the simulated amounts of O*, DFT's layers rebuild the face or react, so their saturation is unsure, and a real face may go on reacting.", "rev-vdW-DF2": 275.0, "r²SCAN+rVV10": 250.0, "optB88-vdW": 275.0, "RPBE": 50.0}, {"member": "Si2H6", "note": "As the precursor lands, a ligand already lets go of much of its hold on the metal, so its binding includes that, and its first barriers aren't those of the whole molecule. Whether a search finds such a form is partly chance, and can make similar precursors' binding differ by over 2 eV. The precursor's carbon has no sink in the model's main runs, so any that stays shuts the face, and limits the growth by assumption. A lack of deposition by the precursor alone, or a window's upper end, is therefore no sign that it's stable. In the other limit, if its carbon can also become graphite with no barrier, which may be too easy, the precursor alone first goes on depositing at 175 °C in rev-vdW-DF2. Only bare C atoms and chains become graphite, so any other fragments can jam the face, and delay that by over 100 K.", "rev-vdW-DF2": 0.0, "r²SCAN+rVV10": 0.0, "optB88-vdW": 0.0, "RPBE": 0.0}, {"member": "SiH4", "note": "As the precursor lands, a ligand already lets go of much of its hold on the metal, so its binding includes that, and its first barriers aren't those of the whole molecule. Whether a search finds such a form is partly chance, and can make similar precursors' binding differ by over 2 eV. The precursor's carbon has no sink in the model's main runs, so any that stays shuts the face, and limits the growth by assumption. A lack of deposition by the precursor alone, or a window's upper end, is therefore no sign that it's stable. In the other limit, if its carbon can also become graphite with no barrier, which may be too easy, the precursor alone first goes on depositing at 175 °C in rev-vdW-DF2. Only bare C atoms and chains become graphite, so any other fragments can jam the face, and delay that by over 100 K.", "rev-vdW-DF2": 0.0, "r²SCAN+rVV10": 0.0, "optB88-vdW": 0.0, "RPBE": 0.0}], "agreement": {"margin": 25.0, "all methods but RPBE": {"on_each_member's_sign": {"agree": 7, "disagree": 0, "too_close_to_tell": 7}, "on_each_pair's_order": {"agree": 61, "disagree": 0, "too_close_to_tell": 30}}, "all methods": {"on_each_member's_sign": {"agree": 3, "disagree": 0, "too_close_to_tell": 11}, "on_each_pair's_order": {"agree": 30, "disagree": 0, "too_close_to_tell": 61}}, "r²SCAN+rVV10 against rev-vdW-DF2": {"on_each_member's_sign": {"agree": 7, "disagree": 0, "too_close_to_tell": 7}, "on_each_pair's_order": {"agree": 61, "disagree": 0, "too_close_to_tell": 30}, "mean_difference": -16.1, "mean_absolute_difference_as_percent_of_the_mean_size": 15.3, "mean_absolute_difference_in_changes_between_members_as_percent_of_their_mean_size": 15.6}, "optB88-vdW against rev-vdW-DF2": {"on_each_member's_sign": {"agree": 7, "disagree": 0, "too_close_to_tell": 7}, "on_each_pair's_order": {"agree": 61, "disagree": 0, "too_close_to_tell": 30}, "mean_difference": -1.79, "mean_absolute_difference_as_percent_of_the_mean_size": 5.1, "mean_absolute_difference_in_changes_between_members_as_percent_of_their_mean_size": 8.4}, "RPBE against rev-vdW-DF2": {"on_each_member's_sign": {"agree": 3, "disagree": 0, "too_close_to_tell": 11}, "on_each_pair's_order": {"agree": 30, "disagree": 0, "too_close_to_tell": 61}, "mean_difference": -92.9, "mean_absolute_difference_as_percent_of_the_mean_size": 88.1, "mean_absolute_difference_in_changes_between_members_as_percent_of_their_mean_size": 85.7}}}]}